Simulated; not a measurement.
{"material": "amorphous Si₈₁Sc₁₉ oxide", "family": "silicate, aluminate and oxynitride glasses", "design": {"Al": 0, "Mg": 0, "Sr": 0, "La": 0, "Y": 0, "Sc": 19, "Ta": 0, "Ti": 0, "nitrogen": 0}, "nominal_atomic_percent": {"Si": 27.88, "Sc": 6.54, "O": 65.58}, "method": "One small cell of this glass, which a learned potential quenched from the melt. r²SCAN in the DFT code relaxed the atoms without spin, in a cell whose volume the potential had set, and HSE06 was run on the result. A gap lies between a cell's highest filled and lowest empty levels at Γ, so tail and defect states count. The formation energy is from the elements' crystals and O₂ and N₂ molecules, with no correction. The quench is many orders of magnitude faster than any real melt's, and the glass has no hydrogen or pores, so a deposited film may be denser or lighter. This composition may crystallise or unmix when it is really melted.", "check_against_measurements": "None of these values has been checked against measurements.", "atoms_in_the_cell": {"O": 53, "Sc": 6, "Si": 22}, "shows_crystalline_order": false, "formation_energy_ev_per_atom": -3.039, "r2scan_gap_ev": 4.378, "hse06_gap_ev": 5.708, "relaxation": {"converged": true, "steps": 8, "energy_change_ev": -0.128, "largest_force_left_ev_per_angstrom": 0.018}, "structure_from_the_learned_potential": {"cubic_cell_side_angstrom": 10.607, "positions_angstrom": {"O": [[2.668, 10.301, 8.541], [8.962, 5.054, 9.872], [6.437, 2.385, 3.091], [8.779, 7.677, 9.022], [3.054, 7.728, 5.002], [2.477, 0.451, 5.462], [3.647, 1.393, 10.3], [1.787, 3.247, 2.898], [8.928, 0.365, 0.41], [1.752, 6.068, 6.27], [5.02, 10.496, 6.158], [8.697, 7.707, 6.331], [10.469, 6.923, 0.231], [0.811, 8.617, 9.257], [2.453, 4.931, 8.512], [10.186, 2.591, 10.234], [3.088, 5.548, 3.55], [4.28, 7.278, 10.553], [6.718, 6.684, 7.749], [0.291, 9.71, 4.523], [0.088, 1.193, 6.302], [6.363, 4.043, 7.082], [10.225, 4.618, 2.316], [9.004, 8.246, 1.838], [5.278, 0.127, 8.728], [5.237, 4.432, 10.21], [0.672, 3.724, 6.89], [6.936, 1.372, 7.061], [7.094, 5.81, 5.354], [4.354, 3.598, 2.551], [0.777, 0.128, 0.51], [4.133, 1.062, 2.436], [7.964, 3.258, 0.898], [1.287, 7.386, 3.171], [4.565, 5.986, 6.432], [6.358, 8.003, 1.498], [10.122, 1.931, 2.16], [7.326, 10.189, 2.707], [4.372, 2.147, 4.873], [10.354, 3.059, 4.485], [8.783, 3.084, 6.501], [2.601, 4.959, 1.012], [4.542, 9.744, 0.735], [9.591, 6.636, 4.278], [3.898, 7.92, 2.498], [1.046, 9.25, 6.761], [7.357, 7.917, 3.924], [7.13, 9.345, 7.58], [3.688, 1.764, 7.46], [7.876, 2.89, 8.935], [3.015, 7.835, 7.695], [6.008, 1.449, 0.687], [0.024, 5.995, 8.169]], "Sc": [[0.478, 7.843, 5.08], [7.723, 1.263, 1.882], [3.641, 5.501, 10.006], [10.188, 9.141, 0.121], [10.244, 6.566, 2.228], [5.971, 3.501, 1.011]], "Si": [[7.528, 8.628, 2.457], [7.457, 2.864, 7.387], [8.146, 6.974, 4.941], [3.793, 0.796, 8.793], [3.877, 1.065, 5.98], [2.881, 4.358, 2.449], [1.895, 8.964, 8.171], [4.778, 8.204, 1.133], [1.222, 5.092, 7.536], [4.567, 0.719, 0.89], [6.143, 5.594, 6.673], [0.147, 3.257, 2.95], [10.29, 1.279, 0.63], [4.864, 2.212, 3.347], [2.881, 7.155, 3.451], [6.141, 0.006, 7.366], [0.951, 10.561, 5.705], [9.776, 6.397, 9.481], [8.792, 3.469, 10.128], [10.285, 2.76, 6.052], [7.807, 7.888, 7.712], [3.206, 6.867, 6.402]]}}, "structure_relaxed_by_dft": {"cubic_cell_side_angstrom": 10.607, "positions_angstrom": {"O": [[2.684, 10.293, 8.522], [8.979, 5.07, 9.926], [6.447, 2.353, 3.131], [8.757, 7.644, 9.004], [3.021, 7.718, 4.992], [2.487, 0.487, 5.486], [3.608, 1.354, 10.348], [1.795, 3.252, 2.92], [8.965, 0.366, 0.449], [1.722, 6.065, 6.247], [5.017, 10.508, 6.22], [8.629, 7.74, 6.317], [10.509, 6.947, 0.208], [0.777, 8.651, 9.208], [2.469, 4.953, 8.472], [10.193, 2.611, 10.243], [3.11, 5.521, 3.594], [4.266, 7.262, 10.525], [6.674, 6.685, 7.736], [0.342, 9.738, 4.473], [0.068, 1.198, 6.257], [6.359, 4.053, 7.081], [10.234, 4.63, 2.296], [9.003, 8.24, 1.807], [5.281, 0.156, 8.794], [5.205, 4.423, 10.235], [0.669, 3.714, 6.876], [6.927, 1.385, 7.11], [7.101, 5.821, 5.333], [4.366, 3.571, 2.546], [0.813, 0.155, 0.465], [4.139, 1.032, 2.475], [7.96, 3.247, 0.916], [1.31, 7.366, 3.145], [4.559, 5.985, 6.406], [6.364, 7.924, 1.462], [10.174, 1.933, 2.156], [7.267, 10.152, 2.617], [4.39, 2.15, 4.905], [10.321, 3.093, 4.466], [8.769, 3.092, 6.499], [2.616, 4.996, 1.068], [4.553, 9.717, 0.764], [9.608, 6.688, 4.275], [3.928, 7.852, 2.489], [1.049, 9.269, 6.726], [7.351, 7.912, 3.884], [7.108, 9.35, 7.641], [3.706, 1.781, 7.505], [7.882, 2.934, 8.952], [2.991, 7.831, 7.669], [5.982, 1.443, 0.7], [0.01, 5.965, 8.167]], "Sc": [[0.531, 7.875, 5.026], [7.684, 1.246, 1.889], [3.611, 5.478, 10.037], [10.22, 9.186, 0.135], [10.261, 6.557, 2.193], [5.97, 3.502, 1.014]], "Si": [[7.517, 8.597, 2.406], [7.458, 2.88, 7.408], [8.147, 6.999, 4.919], [3.787, 0.802, 8.832], [3.887, 1.086, 6.023], [2.903, 4.347, 2.475], [1.885, 8.971, 8.139], [4.784, 8.156, 1.111], [1.223, 5.086, 7.522], [4.558, 0.689, 0.926], [6.145, 5.596, 6.642], [0.162, 3.267, 2.931], [10.314, 1.294, 0.624], [4.874, 2.19, 3.366], [2.903, 7.116, 3.443], [6.129, 0.019, 7.429], [0.967, 10.584, 5.688], [9.781, 6.401, 9.482], [8.8, 3.483, 10.163], [10.273, 2.768, 6.032], [7.773, 7.879, 7.714], [3.184, 6.848, 6.391]]}}, "run_times": ["a learned potential's quench at 7 K/ps in LAMMPS, 4 melts to a run, 4 runs (398 to 401 atoms): 3,461 to 4,373 s each on 4 vCPUs (AMD EPYC).", "a learned potential's quench of 6 small cells in LAMMPS (81 atoms): 253 s on 4 vCPUs (AMD EPYC).", "r²SCAN relaxation, 6 runs (79 to 81 atoms): 46 to 126 s each on 16 vCPUs (Intel Xeon).", "r²SCAN single point, 6 runs (79 to 81 atoms): 7 to 15 s each on 16 vCPUs (Intel Xeon).", "HSE06 single point, 6 runs (79 to 81 atoms): 18 to 30 s each on 16 vCPUs (AMD EPYC, Intel Xeon)."]}